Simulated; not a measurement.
{"series": "Pairs of Pt on a site of Si with a defect on a site of Si in silicon, at the charge +2", "what_changes": "the partner", "about": "These values are gathered from the members' own records, and the series may have further members that aren't given here. A pair of members is compared in the methods that have both. The methods disagree on it if two put it in opposite orders, each by more than any stated margin, and it's otherwise too close to tell if one is within that margin. Signs are counted likewise. A percentage is null where the mean size is within the margin. Agreement between methods doesn't show that they're right.", "quantities": [{"quantity": "the relaxation volume with the Fermi level tied to the conduction band's edge, in Å³", "methods_and_checks": ["Plane-wave PAW DFT, from supercells' stresses, with each method on its own lattice. Against measurements, and as a share of their mean size, HSE06 missed the volumes of 12 dopants in Si, Ge, GaAs and diamond by 20% on average, the pressure shifts of 16 levels in Si, Ge, GaAs and InP by 19%, and the traceless dipoles of 6 defects in Si and diamond by 26%, with every clear sign right. Most of those levels' shifts are largely the band's own. No other host was checked, and so no oxide or nitride."], "members": [{"member": "S on a site of Si", "HSE06": -9.4, "DD-r²SCAN": -8.9, "r²SCAN": -8.8}, {"member": "Se on a site of Si", "HSE06": -3.1, "DD-r²SCAN": -2.7, "r²SCAN": -2.5}, {"member": "Te on a site of Si", "HSE06": 5.5, "DD-r²SCAN": 6.1, "r²SCAN": 6.3}], "agreement": {"margin": 0.7, "all methods": {"on_each_member's_sign": {"agree": 3, "disagree": 0}, "on_each_pair's_order": {"agree": 3, "disagree": 0}}, "DD-r²SCAN against HSE06": {"on_each_member's_sign": {"agree": 3, "disagree": 0}, "on_each_pair's_order": {"agree": 3, "disagree": 0}, "mean_difference": 0.5, "mean_absolute_difference_as_percent_of_the_mean_size": 8.3, "mean_absolute_difference_in_changes_between_members_as_percent_of_their_mean_size": 1.3}, "r²SCAN against HSE06": {"on_each_member's_sign": {"agree": 3, "disagree": 0}, "on_each_pair's_order": {"agree": 3, "disagree": 0}, "mean_difference": 0.667, "mean_absolute_difference_as_percent_of_the_mean_size": 11.1, "mean_absolute_difference_in_changes_between_members_as_percent_of_their_mean_size": 1.3}}}]}